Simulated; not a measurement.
{"series": "Defects on a site of Si in SiGe ordered as zinc blende, at the charge +1", "what_changes": "the guest", "about": "These values are gathered from the members' own records, and the series may have further members that aren't given here. A pair of members is compared in the methods that have both. The methods disagree on it if two put it in opposite orders, each by more than any stated margin, and it's otherwise too close to tell if one is within that margin. Signs are counted likewise. A percentage is null where the mean size is within the margin. Agreement between methods doesn't show that they're right.", "quantities": [{"quantity": "the relaxation volume with the Fermi level tied to the conduction band's edge, in Å³", "methods_and_checks": ["Plane-wave PAW DFT, from supercells' stresses, with each method on its own lattice. Against measurements, and as a share of their mean size, HSE06 missed the volumes of 12 dopants in Si, Ge, GaAs and diamond by 20% on average, the pressure shifts of 16 levels in Si, Ge, GaAs and InP by 19%, and the traceless dipoles of 6 defects in Si and diamond by 26%, with every clear sign right. Most of those levels' shifts are largely the band's own. No other host was checked, and so no oxide or nitride."], "members": [{"member": "Ag on a site of Si", "HSE06": 5.2, "DD-r²SCAN": 4.8, "r²SCAN": 4.5}, {"member": "Au on a site of Si", "HSE06": 2.5, "DD-r²SCAN": 2.5, "r²SCAN": 2.6}, {"member": "Ir on a site of Si", "HSE06": -3.2, "DD-r²SCAN": -2.7, "r²SCAN": -2.8}, {"member": "N on a site of Si", "HSE06": -24.5, "DD-r²SCAN": -23.3, "r²SCAN": -23.0}, {"member": "Nb on a site of Si", "HSE06": -1.4, "DD-r²SCAN": -0.2, "r²SCAN": -0.3}, {"member": "Ni on a site of Si", "HSE06": -7.0, "DD-r²SCAN": -7.1, "r²SCAN": -7.3}, {"member": "P on a site of Si", "note": "The search met a lower arrangement of the same atoms, as another defect or with the host rebuilt, so this one is only metastable.", "HSE06": -3.7, "DD-r²SCAN": -3.4, "r²SCAN": -3.4}, {"member": "Pd on a site of Si", "HSE06": -1.4, "DD-r²SCAN": -1.2, "r²SCAN": -1.2}, {"member": "Pt on a site of Si", "HSE06": -1.4, "DD-r²SCAN": -1.1, "r²SCAN": -1.1}, {"member": "Re on a site of Si", "HSE06": 2.0, "DD-r²SCAN": 2.3, "r²SCAN": 2.1}, {"member": "Rh on a site of Si", "HSE06": -4.0, "DD-r²SCAN": -3.6, "r²SCAN": -3.5}, {"member": "S on a site of Si", "HSE06": 1.4, "DD-r²SCAN": 1.8, "r²SCAN": 2.0}, {"member": "Sb on a site of Si", "HSE06": 10.7, "DD-r²SCAN": 11.0, "r²SCAN": 11.1}, {"member": "Se on a site of Si", "HSE06": 6.5, "DD-r²SCAN": 6.9, "r²SCAN": 7.0}, {"member": "Ta on a site of Si", "HSE06": -6.0, "DD-r²SCAN": -4.8, "r²SCAN": -4.9}, {"member": "Tc on a site of Si", "HSE06": 1.8, "DD-r²SCAN": 2.1, "r²SCAN": 1.9}, {"member": "Y on a site of Si", "HSE06": 10.6, "DD-r²SCAN": 11.4, "r²SCAN": 11.5}, {"member": "a vacancy of Si", "HSE06": -9.5, "DD-r²SCAN": -9.5, "r²SCAN": -10.7}], "agreement": {"margin": 0.7, "all methods": {"on_each_member's_sign": {"agree": 17, "disagree": 0, "too_close_to_tell": 1}, "on_each_pair's_order": {"agree": 140, "disagree": 0, "too_close_to_tell": 13}}, "DD-r²SCAN against HSE06": {"on_each_member's_sign": {"agree": 17, "disagree": 0, "too_close_to_tell": 1}, "on_each_pair's_order": {"agree": 141, "disagree": 0, "too_close_to_tell": 12}, "mean_difference": 0.406, "mean_absolute_difference_as_percent_of_the_mean_size": 8.1, "mean_absolute_difference_in_changes_between_members_as_percent_of_their_mean_size": 5.7}, "r²SCAN against HSE06": {"on_each_member's_sign": {"agree": 17, "disagree": 0, "too_close_to_tell": 1}, "on_each_pair's_order": {"agree": 140, "disagree": 0, "too_close_to_tell": 13}, "mean_difference": 0.328, "mean_absolute_difference_as_percent_of_the_mean_size": 10.0, "mean_absolute_difference_in_changes_between_members_as_percent_of_their_mean_size": 8.2}}}]}